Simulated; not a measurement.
{"formula": "Cs4AlSbCl12", "space_group": "P4/mmm", "property": "effective masses", "method": {"name": "r²SCAN+rVV10 without spin–orbit coupling or phonons, as the bare bands' conductivity masses, averaged over each edge's carriers at 300 K", "program": "The DFT code and BoltzTraP2 26.3.1"}, "notes": ["A carrier's mass is the harmonic mean over directions.", "The distance to the next band is the least at one k-point, among the states within 0.1 eV of the edge.", "A density-of-states mass gives the effective density of states at 300 K, and can lie under the conductivity mass where a band isn't parabolic.", "Values are capped at 50 mₑ. A heavier mass is only rough, and the interpolation's noise can make it far too light.", "The calculated cell is nearly 4 copies of a smaller one. That folds the bands, so the next band can be the same one, brought from another wavevector."], "caution": "Some of these results are doubtful; see the notes after them.", "values": {"electron_mass_mₑ": 1.5, "electron_masses_by_direction_mₑ": {"in the ab plane": 1.2, "along c": 2.8}, "electron_density_of_states_mass_mₑ": 1.3, "effective_density_of_conduction_states_at_300_K_per_cm3": 3.7e+19, "distance_to_the_next_conduction_band_eV": 3.95, "hole_mass_mₑ": 2.7, "hole_masses_by_direction_mₑ": {"in the ab plane": 1.8, "along c": "over 50"}, "hole_density_of_states_mass_mₑ": 3.7, "effective_density_of_valence_states_at_300_K_per_cm3": 1.8e+20, "distance_to_the_next_valence_band_eV": 0.04}, "structure": {"cell": {"a": 7.223, "c": 10.157}, "sites": [["Cs", "4i", 0, 0.5, 0.2282], ["Al", "1a", 0, 0, 0], ["Sb", "1d", 0.5, 0.5, 0.5], ["Cl", "2g", 0, 0, 0.2325], ["Cl", "2h", 0.5, 0.5, 0.2643], ["Cl", "4j", 0.2296, 0.2296, 0], ["Cl", "4k", 0.2654, 0.2654, 0.5]], "relaxed_in": "r²SCAN+rVV10", "starting_structure": "a guess, made by putting other elements into another crystal's structure, and relaxing or resizing it with learned potentials"}, "ground_state": {"method": "r²SCAN+rVV10", "program": "dft", "energy_above_hull_meV_per_atom": 0, "magnetic_order": "none"}, "notes_on_the_results": {"notes": ["Holes: 1.82 mₑ in the ab plane and over 220 along c, with a harmonic mean of 2.73. Their density-of-states mass, with all bands and valleys, is 3.69 mₑ. At the edge's own wavevector, the next band lies 0.14 eV lower. Among the states within 0.1 eV of the edge, that vertical distance falls to about 0.04 eV.", "The gap of these bands, 0.96 eV, is well under HSE06's with spin–orbit coupling, 1.80, so their edges may be other states than the real ones, or have other shapes.", "The remaining notes are on the crystal's structure and ground state.", "At its size, the gap in r²SCAN+rVV10 is typically 20 to 40% too narrow, by our tests, and can be under half the real one."], "on_the_method": {"known_error": "These bands' gap is far from HSE06's, which our tests don't cover, and a light band's mass can then be off by a factor of two or more."}}, "run_times": {"this_property": ["r²SCAN+rVV10 single point with band energies, 5 runs (18 atoms, 72 k-points): from 8 s (bands at 18 k-points) to 63 s (bands at 320 k-points) on 16 vCPUs (Intel Xeon), summing to 2.6 min.", "r²SCAN+rVV10 single point with band energies (18 atoms, 72 k-points, bands at 1 k-point): 19 s on 4 vCPUs (Intel Xeon).", "BoltzTraP2, band interpolation and Boltzmann transport (18 atoms, 6 bands, 175 irreducible k-points): 2 s on 4 vCPUs (AMD EPYC).", "Together these used 44 vCPU-minutes."]}}